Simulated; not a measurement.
{"series": "Pairs of a vacancy of O with a defect on a site of O in wurtzite BeO, at the charge 0", "what_changes": "the partner", "about": "These values are gathered from the members' own records, and the series may have further members that aren't given here. A pair of members is compared in the methods that have both. The methods disagree on it if two put it in opposite orders, each by more than any stated margin, and it's otherwise too close to tell if one is within that margin. Signs are counted likewise. A percentage is null where the mean size is within the margin. Agreement between methods doesn't show that they're right.", "quantities": [{"quantity": "the relaxation volume, in Å³", "methods_and_checks": ["Plane-wave PAW DFT, from supercells' stresses, with each method on its own lattice. Against measurements, and as a share of their mean size, HSE06 missed the volumes of 12 dopants in Si, Ge, GaAs and diamond by 20% on average, the pressure shifts of 16 levels in Si, Ge, GaAs and InP by 19%, and the traceless dipoles of 6 defects in Si and diamond by 26%, with every clear sign right. Most of those levels' shifts are largely the band's own. No other host was checked, and so no oxide or nitride."], "members": [{"member": "F on a site of O", "HSE06": 1.7, "DD-r²SCAN": 1.7, "r²SCAN": 1.7}, {"member": "a vacancy of O", "HSE06": -3.7, "DD-r²SCAN": -3.4, "r²SCAN": -3.6}], "agreement": {"margin": 0.7, "all methods": {"on_each_member's_sign": {"agree": 2, "disagree": 0}, "on_each_pair's_order": {"agree": 1, "disagree": 0}}, "DD-r²SCAN against HSE06": {"on_each_member's_sign": {"agree": 2, "disagree": 0}, "on_each_pair's_order": {"agree": 1, "disagree": 0}, "mean_difference": 0.15, "mean_absolute_difference_as_percent_of_the_mean_size": 5.6, "mean_absolute_difference_in_changes_between_members_as_percent_of_their_mean_size": 5.6}, "r²SCAN against HSE06": {"on_each_member's_sign": {"agree": 2, "disagree": 0}, "on_each_pair's_order": {"agree": 1, "disagree": 0}, "mean_difference": 0.05, "mean_absolute_difference_as_percent_of_the_mean_size": 1.9, "mean_absolute_difference_in_changes_between_members_as_percent_of_their_mean_size": 1.9}}}]}